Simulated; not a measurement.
{"formula": "SrBAsO5", "space_group": "P3_121", "property": "band gap", "method": {"name": "HSE06, without phonons or spin–orbit coupling, but for the values that name the coupling", "program": "dft"}, "values": {"band_gap_eV": 5.52, "gap_type": "direct", "valence_top_at": "Γ", "conduction_bottom_at": "Γ", "least_direct_gap_eV": 5.52, "band_gap_with_spin_orbit_eV": 5.52}, "structure": {"cell": {"a": 7.049, "c": 6.962}, "sites": [["Sr", "3a", 0.3934, 0, "1/3"], ["B", "3a", 0.8988, 0, "1/3"], ["As", "3b", 0.4105, 0, "5/6"], ["O", "3b", 0.9686, 0, "5/6"], ["O", "6c", 0.1452, 0.6, 0.3283], ["O", "6c", 0.1529, 0.337, 0.0235]], "relaxed_in": "r²SCAN", "starting_structure": "a guess, made by putting other elements into another crystal's structure, and relaxing or resizing it with learned potentials"}, "ground_state": {"method": "r²SCAN", "program": "dft", "energy_above_hull_meV_per_atom": 0, "band_gap_eV": 4.27, "magnetic_order": "none"}, "notes_on_the_results": {"notes": ["Spin–orbit coupling doesn't change the gap in r²SCAN on this structure, and so is taken not to change HSE06's."], "on_the_method": {"known_error": "In our tests on crystals other than halides to which it gave 4 to 6 eV, HSE06 missed 14 measured band gaps by 0.4 eV on average, nearly always too narrow, and 28 edges of absorption by as much, either way."}}, "run_times": {"this_property": ["HSE06 single point with band energies (24 atoms, 18 k-points, bands at 2 k-points): 36 s on 16 vCPUs (AMD EPYC).", "r²SCAN+SOC single point with band energies (24 atoms, 48 k-points, with a search for the band edges): 6.5 min on 16 vCPUs (AMD EPYC).", "Together these used 1.9 vCPU-hours.", "Of these, the runs added for a study of the band edges with spin–orbit coupling used 1.7 vCPU-hours."]}}